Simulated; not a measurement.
{"series": "Adsorption of RuCp2 on β-Si₃N₄(0001), beyond DFT", "what_changes": "how the surface is ended", "about": "These values are gathered from the members' own records, and the series may have further members that aren't given here. A pair of members is compared in the methods that have both. The methods disagree on it if two put it in opposite orders, each by more than any stated margin, and it's otherwise too close to tell if one is within that margin. Signs are counted likewise. A percentage is null where the mean size is within the margin. Agreement between methods doesn't show that they're right.", "quantities": [{"quantity": "adsorption energy, in eV", "methods_and_checks": ["Plane-wave PAW DFT, with one adsorbate in a periodic slab's cell. A learned potential proposed the poses, r²SCAN+rVV10 relaxed the best, and the other functionals took its lowest structure, which they relaxed again on metals and left as it was elsewhere, so another form may be lower in them. Each value is for the lowest structure found in which the adsorbate stays whole, counted from the clean slab and the free adsorbate, and is negative for binding. A member that reacted in every start, or in effect in its lowest structure, is missing. Reactions weren't searched for and no barrier was calculated, so a member with no remark on a lower product may be only metastable too. Members can also differ in their cell, as each one's coverage shows, and unlike surfaces in their slab's thickness and in how fully they're ended. The methods beyond DFT are single points on r²SCAN+rVV10's structures. The RPA takes the whole slab and PBEsol's orbitals, and rSE adds renormalised single excitations. A CCSD(T)-corrected value is RPA+rSE's on the slab, or failing that r²SCAN+rVV10's, plus CCSD(T)'s difference from it on a capped cluster."], "members": [{"member": "bare β-Si₃N₄(0001)", "note": "0.7 per nm²; Ru bonded to the surface's Si at 2.36 Å, with 3 Ru–C bonds much stretched; counted from a metastable form of the clean slab; in r²SCAN+rVV10 its class is unchecked against measurements; its own record has a doubt; in RPA+rSE its class is unchecked against measurements", "RPA+rSE": -3.29, "RPA": -2.95, "r²SCAN+rVV10": -3.33, "rev-vdW-DF2": -3.16, "RPBE-D3": -3.06, "HSE06-D3": -3.47, "ωB97M-V": -3.13}, {"member": "β-Si₃N₄(0001) with 6.0 F and 6.0 NH per nm²", "note": "0.7 per nm²; no bond to the surface; in r²SCAN+rVV10 its class is unchecked against measurements; in CCSD(T) its class is unchecked against measurements; a value beyond DFT has a doubt", "CCSD(T)-corrected": -0.43, "RPA+rSE": -0.48, "RPA": -0.35, "r²SCAN+rVV10": -0.54, "rev-vdW-DF2": -0.41, "RPBE-D3": -0.47, "HSE06-D3": -0.57, "ωB97M-V": -0.6}, {"member": "β-Si₃N₄(0001) with 6.0 NH₂ and 6.0 NH per nm²", "note": "0.7 per nm²; no bond to the surface; in r²SCAN+rVV10 its class is unchecked against measurements; in CCSD(T) its class is unchecked against measurements; a value beyond DFT has a doubt", "CCSD(T)-corrected": -0.47, "RPA+rSE": -0.5, "RPA": -0.39, "r²SCAN+rVV10": -0.56, "rev-vdW-DF2": -0.47, "RPBE-D3": -0.57, "HSE06-D3": -0.62, "ωB97M-V": -0.62}, {"member": "β-Si₃N₄(0001) with 6.0 OH and 6.0 NH per nm²", "note": "0.7 per nm²; no bond to the surface; counted from a metastable form of the clean slab; in r²SCAN+rVV10 its class is unchecked against measurements; in CCSD(T) its class is unchecked against measurements; a value beyond DFT has a doubt", "CCSD(T)-corrected": -0.5, "RPA+rSE": -0.56, "RPA": -0.45, "r²SCAN+rVV10": -0.64, "rev-vdW-DF2": -0.53, "RPBE-D3": -0.58, "HSE06-D3": -0.67, "ωB97M-V": -0.69}], "agreement": {"margin": 0.05, "all methods": {"on_each_member's_sign": {"agree": 4, "disagree": 0}, "on_each_pair's_order": {"agree": 4, "disagree": 0, "too_close_to_tell": 2}}, "RPA against RPA+rSE": {"on_each_member's_sign": {"agree": 4, "disagree": 0}, "on_each_pair's_order": {"agree": 5, "disagree": 0, "too_close_to_tell": 1}, "mean_difference": 0.172, "mean_absolute_difference_as_percent_of_the_mean_size": 14.3, "mean_absolute_difference_in_changes_between_members_as_percent_of_their_mean_size": 8.4}, "r²SCAN+rVV10 against RPA+rSE": {"on_each_member's_sign": {"agree": 4, "disagree": 0}, "on_each_pair's_order": {"agree": 5, "disagree": 0, "too_close_to_tell": 1}, "mean_difference": -0.06, "mean_absolute_difference_as_percent_of_the_mean_size": 5.0, "mean_absolute_difference_in_changes_between_members_as_percent_of_their_mean_size": 1.4}, "rev-vdW-DF2 against RPA+rSE": {"on_each_member's_sign": {"agree": 4, "disagree": 0}, "on_each_pair's_order": {"agree": 5, "disagree": 0, "too_close_to_tell": 1}, "mean_difference": 0.065, "mean_absolute_difference_as_percent_of_the_mean_size": 5.4, "mean_absolute_difference_in_changes_between_members_as_percent_of_their_mean_size": 4.0}, "RPBE-D3 against RPA+rSE": {"on_each_member's_sign": {"agree": 4, "disagree": 0}, "on_each_pair's_order": {"agree": 4, "disagree": 0, "too_close_to_tell": 2}, "mean_difference": 0.0375, "mean_absolute_difference_as_percent_of_the_mean_size": 6.8, "mean_absolute_difference_in_changes_between_members_as_percent_of_their_mean_size": 11.0}, "HSE06-D3 against RPA+rSE": {"on_each_member's_sign": {"agree": 4, "disagree": 0}, "on_each_pair's_order": {"agree": 4, "disagree": 0, "too_close_to_tell": 2}, "mean_difference": -0.125, "mean_absolute_difference_as_percent_of_the_mean_size": 10.4, "mean_absolute_difference_in_changes_between_members_as_percent_of_their_mean_size": 3.3}, "ωB97M-V against RPA+rSE": {"on_each_member's_sign": {"agree": 4, "disagree": 0}, "on_each_pair's_order": {"agree": 5, "disagree": 0, "too_close_to_tell": 1}, "mean_difference": -0.0525, "mean_absolute_difference_as_percent_of_the_mean_size": 11.0, "mean_absolute_difference_in_changes_between_members_as_percent_of_their_mean_size": 10.2}, "CCSD(T)-corrected against RPA+rSE": {"on_each_member's_sign": {"agree": 3, "disagree": 0}, "on_each_pair's_order": {"agree": 1, "disagree": 0, "too_close_to_tell": 2}, "mean_difference": 0.0467, "mean_absolute_difference_as_percent_of_the_mean_size": 9.1, "mean_absolute_difference_in_changes_between_members_as_percent_of_their_mean_size": 37.5}}}]}